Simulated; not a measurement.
{"material": "Cmcm Gd₃NbO₇(100) on F-43m GaSb(110)", "family": "junctions of semiconductors and insulators", "design": {"substrate": "GaSb", "film": "Gd3NbO7", "fit": 1}, "method": "One abrupt interface between two stoichiometric slabs in vacuum, at 0 K, with the film strained to the substrate. Indices are on the axes of each space group's standard setting. Each crystal was relaxed beforehand in r²SCAN+rVV10 in VASP. The learned potential PET-MAD ranked its faces and endings, and with D3 chose the arrangement, and but for magnetic metals and some other magnets set the film's thinning and inner displacements and each slab's far face, which DFT holds as they are. r²SCAN+rVV10 in our DFT code (PAW, 480 eV, dipole correction) relaxed up to 6 Å on each side of the interface, and the same atoms of each slab alone, for up to three pairs of endings. The values are those of the pair with the highest work of separation less the cost of its two cuts, which is the potential's less what the bare slabs gain in DFT. Band edges are those of the unstrained bulk crystals in HSE06, plus any spin–orbit shift from r²SCAN in VASP, lined up by the atoms' potentials in each slab's middle, and followed to the interface along any field there.", "check_against_measurements": {"summary": "The valence offsets were compared with published measurements on 103 pairs, whatever face was measured, and the conduction offsets on 40, many of them derived from measured gaps. They were 0.91 and 0.93 eV off (root mean square). Half of the valence offsets were within 0.38 eV, but 19 missed by over 1 eV, and the worst by 3.9 eV. Sorted afterwards, those with a face that is said to be made neutral by a partly filled plane, or with a warning of a field, did no better than predicting no change, and those with a gap of over 6 eV were about 1.2 eV off. The work and the dipole are unchecked. About a fifth of the library was added after this comparison: most of its magnets, ordered alloys and semimetals, every crystal of over 24 atoms, and those with Pr, Nd or a noble gas.", "properties": {"valence offset": {"bar": "missed, with a mean error in a change of 0.92 eV, against a bar of 0.35 and 1.76 for predicting no change", "least_change_taken_as_resolved": "0.95 eV"}, "conduction offset": {"bar": "missed, with a mean error in a change of 0.70 eV, against a bar of 0.35 and 1.42 for predicting no change", "least_change_taken_as_resolved": "0.95 eV"}}}, "known_limit": "Where our DFT code holds a lanthanide's 4f shell in the core, it uses pslibrary's PAW files with an added f projector. That projector was set by agreement with VASP, so a repeat in VASP isn't wholly independent. Our DFT code often warns that a k-mesh, which is shifted off Γ, lacks the crystal's symmetry. For 107 bulk crystals with that warning, the HSE06 gaps were within 0.1 eV of VASP's. Its effect on the slabs is untested.", "warnings": ["The 4f electrons of Gd are held in the core, as for a trivalent atom, by pslibrary's PAW files with an added f projector that was set by agreement with VASP.", "Nothing tests how far the two crystals would react in time, or whether this interface could be grown. Other faces, endings or oxygen contents can give very different values."], "caution": "Some of these results are doubtful; see the notes after them.", "substrate": {"formula": "GaSb", "space_group": "F-43m", "lattice_lengths_A": [6.11, 6.11, 6.11], "face": "(110)", "cells_in_the_ending": 1, "outer_planes_before_relaxing": "GaSb, GaSb at 2.2 Å", "on_the_relaxed_bare_face": "each element's outermost atom lies at a depth of 0.0 Å for Sb and 0.8 Å for Ga", "hse06_gap_eV": 0.61, "r2scan_rvv10_gap_without_spin_orbit_coupling_eV": 0.49, "spin_orbit_coupling_included": true, "bare_ionisation_energy_eV": 4.57, "bare_electron_affinity_eV": 3.95}, "film": {"formula": "Gd3NbO7", "space_group": "Cmcm", "lattice_lengths_A": [7.429, 10.543, 7.512], "face": "(100)", "cells_in_the_ending": 1, "outer_planes_before_relaxing": "O, Gd₂O₃ at 0.7 Å, Gd₂Nb₂O₆ at 2.3 Å (the cut goes through a plane of Gd₂O₄, and leaves it partly filled, with O)", "on_the_relaxed_bare_face": "each element's outermost atom lies at a depth of 0.0 Å for O, 0.3 Å for Gd and 2.1 Å for Nb", "note": "The lattice lengths are the unstrained crystal's, and the bare levels the strained film's.", "hse06_gap_eV": 4.26, "r2scan_rvv10_gap_without_spin_orbit_coupling_eV": 3.24, "spin_orbit_coupling_included": true, "bare_ionisation_energy_eV": 5.48, "bare_electron_affinity_eV": 1.22}, "fit": "1 cell of Gd₃NbO₇(100) on 3 of GaSb(110), with [001] along [1-1-2], in 79.2 Å² and 176 atoms; the film is strained by +0.4% and −0.4% in the plane and +0.5% along its normal", "values": {"valence_offset_eV": -2.93, "conduction_offset_eV": 0.71, "work_of_separation_J_per_m2": 0.98, "shortest_distance_across_A": 1.85, "interface_dipole_eV": -2.02, "alignment": "straddling (type I), with the lower conduction edge in GaSb and the higher valence edge in GaSb"}, "standard_errors": {}, "definitions": {"valence_offset_eV": "The film's valence edge less the substrate's.", "conduction_offset_eV": "The film's conduction edge less the substrate's.", "work_of_separation_J_per_m2": "The energy to part the interface into two relaxed slabs, with the film still strained.", "shortest_distance_across_A": "The shortest distance between an atom of the substrate and one of the film.", "interface_dipole_eV": "How far joining raises the film's levels against the substrate's, from where a common vacuum level puts them."}, "search": ["the learned potential PET-MAD, with D3's dispersion, relaxed 80 placings of 3 pairs of endings, and has a work of separation of 1.00 J/m² for this one", "GaSb ends, before relaxing and in one cell of its face, in GaSb, GaSb at 2.2 Å", "Gd₃NbO₇ ends, before relaxing and in one cell of its face, in O, Gd₂O₃ at 0.7 Å, Gd₂Nb₂O₆ at 2.3 Å (the cut goes through a plane of Gd₂O₄, and leaves it partly filled, with O)", "the potential has no spin, and was given Y in place of Gd"], "other_endings": ["in the same DFT with Gd₃NbO₇ ending in Gd₂O₄, Gd₂Nb₂O₆ at 1.7 Å (the cut goes through a plane of Gd₄O₄, and leaves it partly filled, with Gd₂O₄), which ranks 0.19 J/m² behind: valence offset −3.32 eV, conduction offset +0.32 eV, dipole −3.27 eV and work of separation 0.79 J/m², with a bare ionisation energy of 4.62 eV for Gd₃NbO₇ and O–Ga nearest across (its joined cell's furthest atom, of Ga, moved 1.31 Å; less sure, for a rearranged joined cell)", "in the same DFT with Gd₃NbO₇ ending in Gd₂, O₄ at 0.5 Å, Gd₂Nb₂O₆ at 2.0 Å (the cut goes through a plane of Gd₄O₄, and leaves it partly filled, with Gd₂), which ranks 0.53 J/m² behind: valence offset −2.66 eV, conduction offset +0.99 eV, dipole −1.79 eV and work of separation 0.53 J/m², with a bare ionisation energy of 5.44 eV for Gd₃NbO₇ and O–Ga nearest across (its joined cell's furthest atom, of O, moved 1.03 Å; less sure, for a rearranged bare slab)"], "bonding": "shortest distance across 1.85 Å (O–Ga, the film's atom first); contacts within 1.17 times their covalent radii and 0.7 Å of both atoms' shortest: O–Ga 2.5 per nm² at 1.85–1.98 Å, Gd–Sb 3.8 per nm² at 3.04–3.37 Å", "structure": {"cell_A": [[4.32, 6.11, 0.0], [-8.64, 6.11, 0.0], [0.0, 0.0, 56.0]], "symbols": "Ga Sb Ga Sb Ga Sb Ga Sb Ga Sb Ga Sb Ga Sb Ga Sb Ga Sb Ga Sb Ga Sb Ga Sb Ga Sb Ga Sb Ga Sb Ga Sb Ga Sb Ga Sb Ga Sb Ga Sb Ga Sb Ga Sb Ga Sb Ga Sb Ga Sb Ga Sb Ga Sb Ga Sb Ga Sb Ga Sb Ga Sb Ga Sb Ga Sb O Gd Gd O O O Gd Gd Nb Nb O O O O O O O O O O Gd Gd Gd Gd O O O O Gd Gd Nb Nb O O O O O O O O O O Gd Gd Gd Gd O O O O Gd Gd Nb Nb O O O O O O O O O O Gd Gd Gd Gd O O O O Gd Gd Nb Nb O O O O O O O O O O Gd Gd Gd Gd O O O O Gd Gd Nb Nb O O O O O O O O O Gd Gd O", "substrate_atoms": 66, "positions_from_the_learned_potential_A": [[-0.01, 6.57, 7.56], [-2.17, 7.85, 6.78], [-2.16, 9.14, 9.11], [-4.32, 4.57, 9.24], [-4.32, 6.12, 11.38], [-2.16, 7.66, 11.35], [-2.16, 9.16, 13.53], [-4.32, 10.69, 13.53], [-4.32, 6.11, 15.69], [-2.16, 7.64, 15.69], [-2.16, 9.16, 17.85], [-4.32, 10.69, 17.85], [-4.32, 6.11, 20.01], [-2.16, 7.64, 20.01], [-2.16, 9.16, 22.17], [-4.32, 10.69, 22.17], [-4.31, 6.08, 24.39], [-2.17, 7.65, 24.37], [-2.1, 9.0, 26.68], [-4.28, 10.58, 26.44], [-4.4, 6.18, 28.79], [-2.17, 7.65, 28.99], [-4.33, 6.57, 7.56], [-6.49, 7.85, 6.78], [-6.48, 9.14, 9.11], [-4.32, 10.68, 9.24], [0.0, 0.01, 11.38], [-6.48, 7.66, 11.35], [-6.48, 9.16, 13.53], [0.0, 4.58, 13.53], [0.0, 0.0, 15.69], [-6.48, 7.64, 15.69], [2.16, 3.05, 17.85], [0.0, 4.58, 17.85], [0.0, 0.0, 20.01], [-6.48, 7.64, 20.01], [-6.48, 9.16, 22.17], [0.0, 4.58, 22.17], [-4.31, 12.2, 24.33], [-6.48, 7.61, 24.26], [2.1, 3.13, 26.3], [-0.04, 4.62, 26.55], [-0.04, 0.38, 28.06], [-6.45, 7.75, 28.4], [-0.01, 0.46, 7.56], [-2.17, 1.74, 6.78], [-2.16, 3.03, 9.11], [0.0, 4.57, 9.24], [0.0, 6.12, 11.38], [-2.16, 1.55, 11.35], [-2.16, 3.05, 13.53], [-4.32, 4.58, 13.53], [0.0, 6.11, 15.69], [2.16, 7.64, 15.69], [-2.16, 3.05, 17.85], [-4.32, 4.58, 17.85], [0.0, 6.11, 20.01], [2.16, 7.64, 20.01], [-2.16, 3.05, 22.17], [-4.32, 4.58, 22.17], [-0.02, 6.12, 24.36], [2.17, 7.62, 24.3], [-2.19, 3.05, 26.43], [-4.34, 4.57, 26.59], [0.1, 6.18, 28.78], [-2.15, 1.72, 28.66], [-4.4, 9.31, 49.22], [2.3, 3.53, 48.97], [0.02, 8.52, 48.88], [2.16, 5.5, 48.12], [-0.44, 6.47, 48.73], [-2.25, 3.16, 48.89], [-5.96, 6.02, 46.88], [-3.58, 8.95, 47.27], [-1.64, 2.97, 47.12], [0.54, 5.86, 47.22], [-1.28, 9.49, 47.57], [-6.36, 8.2, 47.45], [1.04, 7.85, 47.04], [0.04, 3.92, 47.39], [-3.55, 11.11, 46.88], [-3.88, 6.73, 47.04], [-0.69, 6.49, 45.76], [-2.56, 3.9, 45.81], [1.57, 5.21, 45.55], [-0.71, 1.82, 45.9], [-0.42, 8.82, 45.5], [1.43, 2.94, 45.55], [-2.85, 6.12, 45.27], [3.77, 5.67, 45.34], [-2.53, 8.45, 44.98], [-5.07, 4.9, 45.02], [-5.05, 9.4, 45.01], [-6.84, 6.91, 44.96], [-1.65, 2.82, 43.54], [0.5, 5.87, 43.54], [-5.97, 5.88, 43.54], [-3.81, 8.93, 43.54], [2.77, 6.52, 43.54], [-1.76, 5.23, 43.55], [-3.31, 10.88, 43.55], [-4.32, 6.98, 43.54], [0.49, 8.2, 43.54], [0.53, 3.55, 43.55], [-5.02, 9.51, 42.09], [-6.9, 6.85, 42.09], [-2.6, 8.35, 42.09], [-5.05, 4.9, 42.09], [3.89, 5.78, 41.8], [-2.88, 5.97, 41.81], [1.44, 2.92, 41.55], [-0.43, 8.83, 41.55], [1.72, 5.29, 41.26], [-0.73, 1.84, 41.26], [-0.7, 6.45, 41.27], [-2.58, 3.79, 41.27], [-5.97, 5.87, 39.81], [-3.82, 8.93, 39.81], [-1.65, 2.82, 39.81], [0.51, 5.88, 39.81], [-1.55, 9.58, 39.81], [-6.08, 8.28, 39.81], [1.01, 7.83, 39.81], [0.0, 3.93, 39.81], [-3.83, 11.25, 39.81], [-3.79, 6.61, 39.81], [-0.7, 6.46, 38.36], [-2.58, 3.8, 38.36], [1.72, 5.29, 38.36], [-0.73, 1.84, 38.36], [-0.43, 8.83, 38.07], [1.44, 2.92, 38.07], [-2.88, 5.97, 37.81], [3.89, 5.78, 37.82], [-2.6, 8.34, 37.53], [-5.05, 4.9, 37.53], [-5.02, 9.51, 37.53], [-6.9, 6.85, 37.54], [-1.66, 2.8, 36.06], [0.5, 5.87, 36.42], [-6.0, 5.84, 36.09], [-3.84, 8.88, 36.13], [2.71, 6.45, 36.1], [-1.71, 5.25, 36.1], [-3.33, 10.89, 36.08], [-4.29, 6.96, 36.07], [0.42, 8.12, 36.13], [0.6, 3.62, 36.11], [-5.04, 9.48, 34.64], [-6.81, 6.9, 34.62], [-2.59, 8.46, 34.66], [-5.11, 4.85, 34.63], [4.0, 5.86, 34.34], [-2.93, 5.85, 34.34], [1.45, 2.93, 34.14], [-0.45, 8.78, 34.12], [1.92, 5.46, 33.48], [-0.68, 1.96, 34.14], [-0.82, 6.45, 33.61], [-2.68, 3.59, 34.11], [-5.91, 5.8, 32.45], [-3.83, 8.96, 32.72], [-1.68, 2.75, 32.53], [0.5, 5.88, 32.44], [-1.39, 9.57, 32.26], [-6.17, 8.57, 32.12], [0.91, 7.82, 32.17], [0.0, 3.97, 32.65], [-3.65, 11.16, 32.62], [-3.98, 6.79, 32.73], [-2.39, 4.05, 31.39], [0.58, 5.36, 30.52], [-0.59, 1.73, 31.38], [-4.33, 3.34, 30.66], [0.97, 3.05, 30.78], [-5.02, 5.32, 30.3]], "relaxed_positions_A": [[-0.01, 6.57, 7.56], [-2.17, 7.85, 6.78], [-2.16, 9.14, 9.11], [-4.32, 4.57, 9.24], [-4.32, 6.12, 11.38], [-2.16, 7.66, 11.35], [-2.16, 9.16, 13.53], [-4.32, 10.69, 13.53], [-4.32, 6.11, 15.69], [-2.16, 7.64, 15.69], [-2.16, 9.16, 17.85], [-4.32, 10.69, 17.85], [-4.32, 6.11, 20.01], [-2.16, 7.64, 20.01], [-2.16, 9.16, 22.17], [-4.32, 10.69, 22.17], [-4.31, 6.07, 24.38], [-2.16, 7.64, 24.37], [-2.09, 8.98, 26.67], [-4.27, 10.56, 26.44], [-4.39, 6.16, 28.72], [-2.18, 7.63, 28.98], [-4.33, 6.57, 7.56], [-6.49, 7.85, 6.78], [-6.48, 9.14, 9.11], [-4.32, 10.68, 9.24], [0.0, 0.01, 11.38], [-6.48, 7.66, 11.35], [-6.48, 9.16, 13.53], [0.0, 4.58, 13.53], [0.0, 0.0, 15.69], [-6.48, 7.64, 15.69], [2.16, 3.05, 17.85], [0.0, 4.58, 17.85], [0.0, 0.0, 20.01], [-6.48, 7.64, 20.01], [-6.48, 9.16, 22.17], [0.0, 4.58, 22.17], [-4.3, 12.19, 24.33], [-6.47, 7.61, 24.26], [2.09, 3.13, 26.28], [-0.03, 4.63, 26.56], [-0.03, 0.34, 28.08], [-6.43, 7.73, 28.38], [-0.01, 0.46, 7.56], [-2.17, 1.74, 6.78], [-2.16, 3.03, 9.11], [0.0, 4.57, 9.24], [0.0, 6.12, 11.38], [-2.16, 1.55, 11.35], [-2.16, 3.05, 13.53], [-4.32, 4.58, 13.53], [0.0, 6.11, 15.69], [2.16, 7.64, 15.69], [-2.16, 3.05, 17.85], [-4.32, 4.58, 17.85], [0.0, 6.11, 20.01], [2.16, 7.64, 20.01], [-2.16, 3.05, 22.17], [-4.32, 4.58, 22.17], [-0.01, 6.11, 24.36], [2.18, 7.61, 24.29], [-2.16, 3.03, 26.4], [-4.32, 4.54, 26.57], [0.11, 6.21, 28.77], [-2.12, 1.74, 28.67], [-4.4, 9.34, 49.3], [2.3, 3.56, 49.05], [0.02, 8.55, 48.96], [2.16, 5.53, 48.2], [-0.44, 6.5, 48.81], [-2.25, 3.18, 48.97], [-5.97, 6.05, 46.96], [-3.59, 8.98, 47.35], [-1.64, 3.0, 47.2], [0.54, 5.89, 47.29], [-1.28, 9.51, 47.65], [-6.36, 8.23, 47.53], [1.04, 7.88, 47.12], [0.04, 3.95, 47.47], [-3.55, 11.14, 46.96], [-3.88, 6.76, 47.12], [-0.69, 6.52, 45.84], [-2.56, 3.93, 45.89], [1.57, 5.24, 45.63], [-0.71, 1.85, 45.98], [-0.43, 8.84, 45.58], [1.43, 2.97, 45.63], [-2.85, 6.15, 45.35], [3.77, 5.69, 45.42], [-2.53, 8.48, 45.06], [-5.08, 4.93, 45.1], [-5.05, 9.42, 45.09], [-6.84, 6.94, 45.04], [-1.66, 2.84, 43.62], [0.5, 5.9, 43.62], [-5.98, 5.91, 43.62], [-3.82, 8.96, 43.62], [2.77, 6.55, 43.62], [-1.76, 5.25, 43.62], [-3.32, 10.91, 43.63], [-4.32, 7.01, 43.62], [0.48, 8.22, 43.62], [0.52, 3.58, 43.62], [-5.02, 9.54, 42.17], [-6.9, 6.88, 42.17], [-2.61, 8.37, 42.17], [-5.05, 4.92, 42.17], [3.89, 5.81, 41.88], [-2.88, 6.0, 41.89], [1.44, 2.94, 41.63], [-0.43, 8.86, 41.63], [1.71, 5.32, 41.34], [-0.73, 1.87, 41.34], [-0.7, 6.48, 41.35], [-2.58, 3.82, 41.35], [-5.98, 5.9, 39.89], [-3.82, 8.96, 39.89], [-1.66, 2.85, 39.89], [0.5, 5.9, 39.89], [-1.55, 9.6, 39.89], [-6.08, 8.31, 39.89], [1.0, 7.86, 39.89], [0.0, 3.96, 39.89], [-3.84, 11.28, 39.89], [-3.8, 6.63, 39.89], [-0.7, 6.49, 38.44], [-2.58, 3.82, 38.44], [1.71, 5.32, 38.44], [-0.73, 1.87, 38.44], [-0.43, 8.86, 38.15], [1.44, 2.94, 38.15], [-2.88, 6.0, 37.89], [3.89, 5.81, 37.9], [-2.61, 8.37, 37.61], [-5.05, 4.93, 37.61], [-5.02, 9.54, 37.61], [-6.9, 6.88, 37.62], [-1.66, 2.82, 36.09], [0.5, 5.9, 36.45], [-5.97, 5.89, 36.14], [-3.82, 8.95, 36.17], [2.7, 6.51, 36.15], [-1.71, 5.25, 36.16], [-3.32, 10.92, 36.15], [-4.29, 7.0, 36.14], [0.42, 8.17, 36.16], [0.61, 3.63, 36.15], [-5.01, 9.51, 34.68], [-6.81, 6.93, 34.68], [-2.6, 8.46, 34.71], [-5.11, 4.87, 34.73], [4.01, 5.89, 34.38], [-2.95, 5.89, 34.38], [1.45, 2.98, 34.15], [-0.44, 8.8, 34.12], [1.91, 5.45, 33.5], [-0.68, 1.99, 34.15], [-0.81, 6.46, 33.65], [-2.67, 3.63, 34.12], [-5.95, 5.95, 32.32], [-3.77, 9.0, 32.7], [-1.68, 2.8, 32.54], [0.5, 5.91, 32.44], [-1.42, 9.61, 32.24], [-6.21, 8.5, 32.09], [0.92, 7.85, 32.22], [-0.02, 4.01, 32.64], [-3.69, 11.22, 32.58], [-3.96, 6.8, 32.71], [-2.4, 4.08, 31.4], [0.59, 5.42, 30.52], [-0.61, 1.76, 31.41], [-4.35, 3.37, 30.61], [0.94, 3.09, 30.72], [-5.05, 5.37, 30.25]], "largest_force_eV_per_A": 0.079}, "notes_on_the_results": {"warnings": ["Gd₃NbO₇'s bare levels, and so the dipole, are those of its partly filled plane, and may be far from a real surface's. So may the line-up, where the crystals hardly bond.", "The joined cell has rearranged, moving an atom of O in Gd₃NbO₇ by 1.2 Å, and another search could end elsewhere."]}, "run_times": ["structure search with the learned potential PET-MAD and D3 (176 atoms): 577 s on 16 vCPUs (Intel Xeon).", "r²SCAN+rVV10 potentials and edges of a bulk crystal in our DFT code (2 atoms): 4 s on 16 vCPUs (AMD EPYC).", "HSE06 band edges of a bulk crystal in our DFT code (2 atoms): 8 s on 16 vCPUs (AMD EPYC).", "r²SCAN+rVV10 potentials and edges of a bulk crystal in our DFT code (22 atoms): 8 s on 16 vCPUs (AMD EPYC).", "HSE06 band edges of a bulk crystal in our DFT code (22 atoms): 48 s on 60 vCPUs (AMD EPYC).", "r²SCAN+rVV10 relaxation of a slab in our DFT code, 10 runs (110 to 176 atoms): 406 to 6,715 s each on 16 vCPUs (AMD EPYC, Intel Xeon).", "r²SCAN+rVV10 single point of a slab in our DFT code, 6 runs (110 to 176 atoms): 125 to 3,195 s each on 16 vCPUs (AMD EPYC).", "r²SCAN+rVV10 relaxation of a slab in our DFT code (66 atoms): 78 s on 16 vCPUs (AMD EPYC).", "r²SCAN+rVV10 single point of a slab in our DFT code (66 atoms): 71 s on 16 vCPUs (AMD EPYC)."]}